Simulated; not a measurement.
{"formula": "Rb2EuP4O12", "space_group": "I-4", "property": "magnetic ground state among collinear orders", "method": {"name": "r²SCAN", "program": "dft", "known_error": "On compounds whose moments are Eu's in our tests, it told rightly whether a magnet has a net moment or is an antiferromagnet in 40 of 65, gave a net moment to 25 of the 51 antiferromagnets, and gave moments to all 6 that have no magnetic order. Its competing phases and elements may have used any of our builds. Put on one zero, their energies agreed within 0.13 meV per atom in nine of ten, but about one magnetic run in fifty ended in another state."}, "notes": ["The moments are spins alone, and a site's is that within a sphere whose radius is about 0.4 of its atom's shortest bond.", "r²SCAN can make the volume of a compound of divalent Eu 5% too small.", "r²SCAN puts europium's filled 4f states too high, so the real gap may be much wider than r²SCAN's."], "caution": "Some of these results are doubtful; see the notes after them.", "structure": {"cell": {"a": 7.593, "c": 10.288}, "sites": [["Rb", "4e", 0, 0, 0.1729], ["Eu", "2c", 0, 0.5, 0.25], ["P", "8g", 0.158, 0.2135, 0.5306], ["O", "8g", 0.0488, 0.8096, 0.5662], ["O", "8g", 0.1237, 0.6861, 0.0462], ["O", "8g", 0.1853, 0.7474, 0.3442]], "relaxed_in": "r²SCAN", "starting_structure": "a guess, made by putting other elements into another crystal's structure, and relaxing or resizing it with learned potentials"}, "values": {"magnetic_order": "ferromagnetic", "kind_of_order_is_decided_in_this_method": false, "net_moment_μB_per_formula_unit": 7.0, "magnetisation_T": 0.28, "site_moments_μB": {"Eu": 6.79}, "list_of_orders": [{"order": "parallel spins", "energy_meV_per_magnetic_atom": 0}, {"order": "spins opposed in half of the Eu–Eu pairs at 7.44 Å", "energy_meV_per_magnetic_atom": 0.2}, {"order": "spins opposed in all of the Eu–Eu pairs at 7.44 Å", "energy_meV_per_magnetic_atom": 0.3}]}, "ground_state": {"method": "r²SCAN", "program": "dft", "energy_above_hull_meV_per_atom": 5}, "notes_on_the_results": {"notes": ["By their coarse meshes of k-points, the list's energies can be several meV off.", "The magnetic order is undecided, since the lowest states are too close to rank with confidence. One of them has opposed spins and no net moment, and the values are for another. The spins lie 7.4 Å or more apart and hardly couple, so they would be paramagnetic at all but the lowest temperatures.", "This is the lowest state found from three collinear starts. The list's distances and energies, per Eu, are from rougher runs with fewer k-points, on the structure relaxed from parallel spins. With the full k-points, and relaxed only where that promised a gain, the best other state lies 0.2 meV per Eu higher."]}}